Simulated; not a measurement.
{"formula": "Na4SrF6", "space_group": "R-3c", "property": "effective masses", "method": {"name": "r²SCAN without spin–orbit coupling or phonons, as the bare bands' conductivity masses, averaged over each edge's carriers at 300 K", "program": "The DFT code and BoltzTraP2 26.3.1", "known_error": "We have no test on bands as narrow as its holes', whose masses depend strongly on the functional, and whose real carriers often hop as small polarons, while in our tests the electrons' masses of 12 semiconductors were 8% off HSE06's."}, "notes": ["A carrier's mass is the harmonic mean over directions.", "The distance to the next band is the least at one k-point, among the states within 0.1 eV of the edge.", "The remaining notes are on the crystal's structure and ground state.", "The gap of a halide in r²SCAN is typically 25 to 35% too narrow, by our tests."], "caution": "The crystal's structure or ground state is in some doubt; see the notes after the results.", "values": {"electron_mass_mₑ": 0.67, "electron_masses_by_direction_mₑ": {"in the ab plane": 0.66, "along c": 0.67}, "electron_density_of_states_mass_mₑ": 0.66, "effective_density_of_conduction_states_at_300_K_per_cm3": 1.4e+19, "conduction_bottom_at": "Γ", "distance_to_the_next_conduction_band_eV": 2.16, "hole_mass_mₑ": 4.8, "hole_masses_by_direction_mₑ": {"in the ab plane": 4.7, "along c": 4.9}, "hole_density_of_states_mass_mₑ": 21, "effective_density_of_valence_states_at_300_K_per_cm3": 2.4e+21, "valence_top_at": "Γ", "distance_to_the_next_valence_band_eV": 0.0}, "structure": {"cell": {"a": 10.473, "c": 12.281}, "sites": [["Na", "6a", 0, 0, 0.25], ["Na", "18e", 0.276, 0, 0.25], ["Sr", "6b", 0, 0, 0], ["F", "36f", 0.1125, 0.1926, 0.3699]], "relaxed_in": "r²SCAN", "starting_structure": "a guess, made by putting other elements into a known structure and scaling its cell"}, "ground_state": {"method": "r²SCAN", "program": "dft", "energy_above_hull_meV_per_atom": 225, "magnetic_order": "none"}, "notes_on_the_results": {"notes": ["Two bands meet at the valence top, to within 5 meV.", "The remaining notes are on the crystal's structure and ground state.", "The crystal's relaxation moved far from the starting structure."]}, "run_times": {"this_property": ["r²SCAN single point with band energies, 5 runs (22 atoms, 32 k-points): from 6 s (bands at 23 k-points) to 41 s (bands at 262 k-points) on 16 vCPUs (Intel Xeon), summing to 2.2 min.", "BoltzTraP2, band interpolation and Boltzmann transport (22 atoms, 11 bands, 387 irreducible k-points): 6 s on 4 vCPUs (AMD EPYC).", "Together these used 36 vCPU-minutes."]}}